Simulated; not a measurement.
{"material": "I4/mmm In(101) on Fm-3m CaS(100)", "family": "metals on semiconductors and insulators", "design": {"substrate": "CaS", "film": "In", "fit": 1}, "method": "One abrupt interface between two stoichiometric slabs in vacuum, at 0 K, with the film strained to the substrate. Each crystal was relaxed beforehand in r²SCAN+rVV10 in VASP. The learned potential PET-MAD ranked its faces and endings, and with D3 chose the arrangement, and but for a ferromagnet set the film's thinning and inner displacements and each slab's far face, which DFT holds as they are. r²SCAN+rVV10 in our DFT code (PAW, 480 eV, dipole correction) relaxed up to 6 Å on each side of the interface, and the same atoms of each slab alone, for up to three pairs of endings. The values are those of the pair with the highest work of separation less what its two cuts cost in the potential. Band edges are those of the unstrained bulk crystals in HSE06, plus any spin–orbit shift from r²SCAN in VASP, lined up by the atoms' potentials in each slab's middle, and followed to the interface along any field there.", "check_against_measurements": {"summary": "The barriers were compared with published measurements on 249 pairs, whatever face was measured and with a pair's two barriers related by its measured gap, and were 0.45 eV off for electrons and 0.53 for holes (root mean square), with the largest misses on wide gaps. Their differences between two substrates under one metal beat predicting none, though for electrons only narrowly without the gaps of over 5 eV, but those between two metals on one substrate didn't: they were 0.44 eV off against 0.38, though 70% of those measured at 0.2 eV or more had the right sign. The works were compared with those of 62 pairs, mostly from liquid drops on ceramics or glass and then raised by 28% (the median by which the solid metals' calculated surface energies exceed their liquids' measured surface tensions), and were 0.76 J/m² too high on average, most of all on nitrides, SiC and diamond, and their differences were worse than predicting none (1.04 against 0.54 J/m²). The dipole is unchecked. Where two metals' barriers were calculated to differ by 0.65 eV or more, the measured difference was typically a third of that, so a ranking of metals is the calculation's, and may not hold in real contacts. The 25 electron barriers that were calculated at 0.6 eV or less, with 1.5 eV or more for holes, were 0.5 eV too low on average. About a fifth of the library was added after this comparison: most of its magnets, ordered alloys and semimetals, every crystal of over 24 atoms, and those with Pr, Nd or a noble gas. Eleven electron barriers with those metals, seven of them Cr's, were then 0.77 eV off, or 0.43 without Cr on BN, which was 2.2 eV too low. Three more were stopped unfinished.", "properties": {"electron barrier": {"bar": "missed, with an error in a change of substrate of 0.63 eV, against a bar of 0.40 and 1.31 for predicting no change", "least_change_taken_as_resolved": "0.65 eV"}, "hole barrier": {"bar": "missed, with an error in a change of substrate of 0.80 eV, against a bar of 0.40 and 1.71 for predicting no change", "least_change_taken_as_resolved": "0.8 eV"}}, "failed": {"a barrier's change between two metals on one substrate": "an error of 0.44 eV, against a bar of 0.40 and 0.38 for predicting no change", "work of separation": "an error in a change of 1.04 J/m², against a bar of 0.45 and 0.54 for predicting no change"}}, "warnings": ["Nothing tests whether the two crystals would react, or whether this interface could be grown. Other faces, endings or oxygen contents can give very different values."], "caution": "Some of these results are doubtful; see the notes after them.", "substrate": {"formula": "CaS", "space_group": "Fm-3m", "face": "(100)", "cells_in_the_ending": 1, "outer_planes_before_relaxing": "CaS, CaS at 2.8 Å", "hse06_gap_eV": 3.4, "spin_orbit_coupling_included": false, "bare_ionisation_energy_eV": 5.33, "bare_electron_affinity_eV": 1.93}, "film": {"formula": "In", "space_group": "I4/mmm", "face": "(101)", "cells_in_the_ending": 1, "outer_planes_before_relaxing": "In, In at 2.7 Å", "bare_work_function_eV": 4.03}, "fit": "5 cells of In(101) on 3 of CaS(100), with [1-3-1] along [001], in 48.5 Å² and 67 atoms; the film is strained by +2.7% and −0.9% in the plane and −1.2% along its normal", "values": {"electron_barrier_eV": 1.09, "hole_barrier_eV": 2.3, "work_of_separation_J_per_m2": 0.5, "shortest_distance_across_A": 2.94, "interface_dipole_eV": 1.01}, "standard_errors": {}, "definitions": {"electron_barrier_eV": "The substrate's conduction edge less the Fermi level.", "hole_barrier_eV": "The Fermi level less the substrate's valence edge.", "work_of_separation_J_per_m2": "The energy to part the interface into two relaxed slabs, with the film still strained.", "shortest_distance_across_A": "The shortest distance between an atom of the substrate and one of the film.", "interface_dipole_eV": "How far joining raises the film's levels against the substrate's, from where a common vacuum level puts them."}, "search": ["the learned potential PET-MAD, with D3's dispersion, relaxed 32 placings, and has a work of separation of 0.44 J/m² for this one", "CaS ends, before relaxing and in one cell of its face, in CaS, CaS at 2.8 Å"], "other_endings": [], "bonding": "shortest distance across 2.94 Å (In–S, the film's atom first); contacts within 1.17 times their covalent radii and 0.7 Å of both atoms' shortest: In–Ca 6.2 per nm² at 3.44–3.49 Å", "structure": {"cell_A": [[4.019, 4.019, 0.0], [-8.039, 4.019, 0.0], [0.0, 0.0, 44.8]], "symbols": "Ca S Ca S Ca S Ca S Ca S Ca S Ca S Ca S Ca S Ca S Ca S Ca S Ca S Ca S Ca S Ca S Ca S Ca S Ca S Ca S Ca S In In In In In In In In In In In In In In In In In In In In In In In In In", "substrate_atoms": 42, "positions_from_the_learned_potential_A": [[-4.02, 4.02, 7.09], [-2.01, 6.03, 7.01], [-2.01, 6.03, 9.85], [-4.02, 4.02, 9.88], [-4.02, 4.02, 12.7], [-2.01, 6.03, 12.7], [-2.01, 6.03, 15.55], [-4.02, 4.02, 15.55], [-4.02, 4.02, 18.39], [-2.01, 6.03, 18.39], [-2.01, 6.03, 21.21], [-4.02, 4.02, 21.23], [-4.05, 4.04, 24.04], [-2.0, 6.02, 24.06], [-4.02, 8.04, 7.09], [-6.03, 6.03, 7.01], [-6.03, 6.03, 9.85], [-4.02, 8.04, 9.88], [0.0, 0.0, 12.7], [2.01, 2.01, 12.7], [2.01, 2.01, 15.55], [0.0, 0.0, 15.55], [0.0, 0.0, 18.39], [2.01, 2.01, 18.39], [2.0, 2.01, 21.23], [4.01, 4.02, 21.24], [4.01, 4.02, 24.07], [2.0, 2.01, 24.03], [0.0, 4.02, 7.09], [-2.01, 2.01, 7.01], [-2.01, 2.01, 9.85], [0.0, 4.02, 9.88], [-0.0, 4.02, 12.7], [-2.01, 2.01, 12.7], [-2.01, 2.01, 15.55], [-0.0, 4.02, 15.55], [-0.0, 4.02, 18.39], [-2.01, 2.01, 18.39], [-2.01, 2.01, 21.21], [-0.01, 4.02, 21.23], [0.02, 4.0, 24.04], [-2.03, 2.02, 24.06], [-4.2, 3.12, 37.79], [-4.76, 4.99, 35.11], [-2.91, 4.47, 32.51], [-4.2, 2.99, 29.88], [-1.71, 5.73, 26.9], [1.43, 1.51, 37.79], [0.87, 3.38, 35.11], [2.72, 2.86, 32.51], [1.43, 1.49, 29.92], [-0.0, 0.02, 27.47], [-3.39, 6.33, 37.79], [0.06, 0.16, 35.11], [-6.12, 3.66, 32.51], [-3.37, 6.25, 29.94], [-4.79, 4.79, 27.37], [-0.98, 3.92, 37.79], [-1.54, 5.79, 35.11], [0.31, 5.27, 32.51], [-1.08, 3.89, 29.88], [-2.31, 2.34, 26.9], [2.23, 4.73, 37.79], [-2.35, 2.58, 35.11], [-0.5, 2.05, 32.51], [2.17, 4.73, 29.94], [0.75, 3.31, 27.37]], "relaxed_positions_A": [[-4.02, 4.02, 7.09], [-2.01, 6.03, 7.01], [-2.01, 6.03, 9.85], [-4.02, 4.02, 9.88], [-4.02, 4.02, 12.7], [-2.01, 6.03, 12.7], [-2.01, 6.03, 15.55], [-4.02, 4.02, 15.55], [-4.02, 4.02, 18.39], [-2.01, 6.03, 18.39], [-2.01, 6.03, 21.22], [-4.02, 4.01, 21.22], [-4.04, 4.04, 24.04], [-2.0, 6.01, 24.06], [-4.02, 8.04, 7.09], [-6.03, 6.03, 7.01], [-6.03, 6.03, 9.85], [-4.02, 8.04, 9.88], [0.0, 0.0, 12.7], [2.01, 2.01, 12.7], [2.01, 2.01, 15.55], [0.0, 0.0, 15.55], [0.0, 0.0, 18.39], [2.01, 2.01, 18.39], [2.01, 2.01, 21.23], [4.02, 4.02, 21.23], [4.02, 4.02, 24.07], [2.0, 2.01, 24.03], [0.0, 4.02, 7.09], [-2.01, 2.01, 7.01], [-2.01, 2.01, 9.85], [0.0, 4.02, 9.88], [0.0, 4.02, 12.7], [-2.01, 2.01, 12.7], [-2.01, 2.01, 15.55], [0.0, 4.02, 15.55], [0.0, 4.02, 18.39], [-2.01, 2.01, 18.39], [-2.01, 2.01, 21.22], [-0.01, 4.02, 21.22], [0.02, 4.0, 24.03], [-2.02, 2.02, 24.07], [-4.42, 3.4, 37.95], [-4.99, 5.27, 35.26], [-3.13, 4.75, 32.67], [-4.12, 3.09, 29.91], [-1.71, 5.6, 26.98], [1.2, 1.79, 37.95], [0.64, 3.66, 35.26], [2.49, 3.14, 32.67], [1.48, 1.56, 30.0], [-0.06, -0.11, 27.5], [-3.62, 6.62, 37.95], [-0.16, 0.45, 35.26], [-6.35, 3.94, 32.67], [-3.26, 6.27, 29.98], [-4.9, 4.73, 27.34], [-1.21, 4.2, 37.95], [-1.77, 6.07, 35.26], [0.08, 5.55, 32.67], [-0.97, 3.96, 29.89], [-2.37, 2.28, 26.97], [2.01, 5.01, 37.95], [-2.57, 2.86, 35.26], [-0.72, 2.34, 32.67], [2.21, 4.83, 29.97], [0.8, 3.1, 27.3]], "largest_force_eV_per_A": 0.026}, "notes_on_the_results": {"known_limit": "Against measurements of liquid metals on crystals with a gap, this method's works of separation did worse than predicting no change. They are those of ideal, clean faces, and can be many times the measured ones, above all on diamond, SiC and nitrides. Our DFT code often warns that a k-mesh, which is shifted off Γ, lacks the crystal's symmetry. For 107 bulk crystals with that warning, the HSE06 gaps were within 0.1 eV of VASP's. Its effect on the slabs is untested. "}, "run_times": ["structure search with the learned potential PET-MAD and D3 (67 atoms): 87 s on 16 vCPUs (AMD EPYC).", "r²SCAN+rVV10 potentials and edges of a bulk crystal in our DFT code (2 atoms): 4 s on 16 vCPUs (AMD EPYC).", "HSE06 band edges of a bulk crystal in our DFT code (2 atoms): 10 s on 16 vCPUs (Intel Xeon).", "r²SCAN+rVV10 relaxation of a slab in our DFT code, 3 runs (25 to 67 atoms): 32 to 281 s each on 16 vCPUs (Intel Xeon).", "r²SCAN+rVV10 single point of a slab in our DFT code, 3 runs (25 to 67 atoms): 20 to 91 s each on 16 vCPUs (AMD EPYC)."]}